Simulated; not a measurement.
{"formula": "Na4GeS4", "space_group": "P-42_1c", "property": "orbital make-up of the electronic states", "method": {"name": "r²SCAN, with Löwdin's projections of the states", "program": "our DFT code", "known_error": "In our tests on 61 crystals, our DFT code and VASP agreed within 0.05 eV on a centre and 1 point on a share nine times in ten, but another choice of orbitals often changes a share by 10 to 60% of itself, and typically moves a centre by 0.1 eV, or by 0.3 for an early metal's d and 0.7 for a metal's p."}, "notes": ["Our DFT code projects the states on free atoms' orbitals, made orthogonal by Löwdin's method, and our own script averages over energy, so counts and shares are approximate.", "A shell's centre is the mean energy of the middle 80% of its filled states, over all its element's atoms, and its marks are the means around their 10% and 90% points. Its count includes its share of the bonds, so a formally empty shell has one too.", "Energies are from the valence-band top, and states are counted down to −17 eV. A shell may have gaps between its marks, so its centre is a mean and needn't be a level. Weight in a distant band can pull a mark far out, and the centre too.", "The shares of the highest filled and the lowest empty state are means over any states that are degenerate with them. Those within 0.3 eV can differ, since a flatter band nearby can outweigh that state.", "The rest of the states lies in shells that aren't named, such as most elements' outer s, or in no orbital, as between the atoms. Most metals' empty p shells aren't projected on, so their neighbours' counts and shares take in part of that weight.", "The remaining notes are on the crystal's structure and ground state.", "The gap in r²SCAN is typically 20 to 30% too narrow, by our tests."], "structure": {"cell": {"a": 7.698, "c": 6.86}, "sites": [["Na", "8e", 0.0919, 0.301, 0.4707], ["Ge", "2a", 0, 0, 0], ["S", "8e", 0.0879, 0.7754, 0.8194]], "relaxed_in": "r²SCAN", "starting_structure": "a guess, made by putting other elements into another crystal's structure, and relaxing or resizing it with learned potentials"}, "values": {"filled_shells": {"Ge 4s": {"electrons_per_atom": 1.2, "centre_eV": -9.38, "lower_mark_eV": -13.1, "upper_mark_eV": -6.5}, "Ge 4p": {"electrons_per_atom": 2.2, "centre_eV": null, "lower_mark_eV": null, "upper_mark_eV": -2.8}, "S 3p": {"electrons_per_atom": 5.0, "centre_eV": -1.48, "lower_mark_eV": -3.7, "upper_mark_eV": -0.4}}, "shares_within_0.3_eV_of_the_valence_band_top_percent": {"S 3p": 98, "the rest": 2}, "shares_within_0.3_eV_of_the_conduction_band_bottom_percent": {"S 3p": 43, "Ge 4s": 27, "the rest": 30}, "shares_of_the_highest_filled_state_percent": {"S 3p": 99, "the rest": 1}, "shares_of_the_lowest_empty_state_percent": {"S 3p": 46, "Ge 4s": 28, "the rest": 26}}, "ground_state": {"method": "r²SCAN", "program": "our DFT code", "energy_above_hull_meV_per_atom": 0, "magnetic_order": "none"}, "notes_on_the_results": {"notes": ["Part of Ge 4p lies far down, among the s bands, which pull its lower mark down to −11.6 eV, and can pull its centre too, which comes out at −5.67 eV, so neither is given as a value."]}, "run_times": {"this_property": ["Our DFT code, r²SCAN single point with density of states (18 atoms, 4×4×4 k-mesh, 8×8×8 k-mesh for the density of states): 73 s on 16 vCPUs (Intel Xeon)."]}}